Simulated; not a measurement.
{"reaction": "TiBr4 + SiH2I2 → TiBr3I + SiH2BrI", "what": "Exchange of ligands in the gas: Br on Ti changes places with I on the Si of SiH2I2.", "about": "One reaction of two uncharged molecules in the gas. The first is a precursor for atomic layer or chemical vapour deposition, a fragment of one or the product of its earlier exchanges, and the other a co-reactant, etchant, by-product or radical that it may meet. Such reactions run where doses overlap, and are only analogues of those on a surface. The reaction was listed by rule, so the same pair may react faster in another way, and its molecules may never have been made. Each is taken as a monomer, though some, such as BH3 and many of Al's, dimerise. Formulas show which atoms are joined, and no multiple bonds.", "method": {"program": "PySCF 2.15.1, in Gaussian basis sets with density fitting. Elements beyond Kr have scalar-relativistic core potentials, and lighter ones no relativity.", "search": "The learned potential OrbMol-v2 searched each molecule's shapes, conformers and spins. It sought the path from random guesses with the bonds half made, and by drawing the free molecules together, and followed each saddle down on both sides. Isomers of one complex are taken to interconvert freely.", "structures": "The lowest few forms of each molecule and the lowest path's saddles were relaxed in ωB97X-D3(BJ), in def2-TZVP with def2-SVP on C and H. So were that path's intermediates, and the reactants' complex and the deepest one where the potential binds them by over 34 kJ/mol, in one whole spin. That functional also gave the harmonic vibrations (by finite differences), the dipoles, the Mayer bond orders and the Hirshfeld charges, whose free atoms are spherical, spin-restricted Hartree–Fock ones.", "energies": "Single points on those structures in def2-TZVPD, with no counterpoise correction. ωB97M-V is the main method, and each molecule has the spin that is lowest in it. Open shells are unrestricted, and so is a singlet saddle, pair's complex or molecule with a partly filled d shell, where ωB97X-D3(BJ) finds that lower. Those states were tested for stability only in that functional, from which the others start. The d⁰ molecules of Cr, Ru and Os were tested too, unless a doubt says otherwise, but are taken as open shells only where all four functionals prefer that by 8 kJ/mol or more, since exact exchange favours it. Other singlet molecules are restricted and untested. r²SCAN has no exact exchange, and usually puts barriers too low. Spin–orbit coupling is left out, but for the levels of free O, OH and halogen atoms, which are from separate first-order PBE0 runs in our DFT code.", "CCSD(T)": "On restricted Hartree–Fock orbitals with a frozen core, in def2-TZVPP, plus MP2's change on going to def2-QZVPP. It isn't extrapolated to a complete basis. Transition metals' outer s and p shells, and the d shells of Ga to Br and In to I, are correlated in these valence bases with no counterpoise correction, which overbinds their saddles and complexes (by up to 26 kJ/mol, or 39%, in a few tests in MP2).", "thermal_terms": "Ideal gases at 1 bar, of rigid rotors with unscaled harmonic vibrations, each in one conformer. The entropy of modes under about 100 cm⁻¹ is damped by Grimme's formula. All the methods share these terms.", "rates": "Transition-state theory from the free reactants over each saddle, with Eckart's tunnelling. That is in series with their meeting, as hard spheres 5 Å across, and with the products' parting, by detailed balance with such a meeting (or for a single product, with its falling apart at kT/h). They're forward rates, in the limit of high pressure, with any complex in a steady state. An error of 10 kJ/mol changes one eightfold at 300 °C. The shared entropies' error can be tenfold too, and isn't in the spread."}, "known_errors": ["Against measurements on small molecules, ωB97M-V missed three of our five marks. Its reaction enthalpies are off by 7 kJ/mol on average (8%) in 27 cases with no transition metal, which passed, and by 20 (24%) in 14 with one, which missed. Its 16 rates of abstraction are off threefold on average, which passed. Its 12 other rates are off twentyfold, and their changes between like cases by 106%, which missed. The worst are its only two of transition metals: Ti(NMe2)4 with NH3 is ten million times too slow, for no known reason, and Fe(CO)4 with H2, which changes spin, 20,000 times too fast. Its 20 activation energies are off by 7 kJ/mol (42%), which missed. In that order CCSD(T), which lacks that Ti case, is off by 6%, 16%, elevenfold, eightfold and 21%. Four more cases have no calculated rate. Nearly all the rates are of silanes and germanes, and none is of Mo, W, Ru, Rh or Ir, nor of an exchange between centres, a silylation, an addition to an oxo or a transfer of O.", "In 47 random cases with a rate, most of them small, a separate search from other random starts gave one over ten times higher in 1 (2%), by 300,000 times, and over ten times lower in 2.", "DFT refines only the potential's lowest saddle for a stage, unless that fails. "], "molecules": {"TiBr4": {"spin": "singlet", "reacting_bonds": ["Ti–Br 2.30 Å, order 1.24"], "dipole_D": 0.0, "symmetry_number": 12}, "SiH2I2": {"spin": "singlet", "reacting_bonds": ["Si–I 2.41 Å, order 1.18"], "charges_e": ["Si +0.24"], "dipole_D": 0.84, "symmetry_number": 2}, "TiBr3I": {"spin": "singlet", "reacting_bonds": ["Ti–I 2.49 Å, order 1.33"], "dipole_D": 0.38, "symmetry_number": 3}, "SiH2BrI": {"spin": "singlet", "reacting_bonds": ["Si–Br 2.20 Å, order 1.17"], "charges_e": ["Si +0.27"], "dipole_D": 1.02, "symmetry_number": 1}}, "reaction_enthalpy_at_298_K_kJ_mol": {"ωB97M-V": 2.0, "PBE0-D3(BJ)": 1.5, "r²SCAN-D4": 1.2, "CCSD(T)": -2.1, "range": "4.1 kJ/mol, of values near zero", "signs": "too near zero to tell"}, "of_which_zero_point_kJ_mol": 0.4, "reaction_entropy_at_298_K_J_mol_K": 15.9, "ωB97M-V_reaction_free_energy_at_1_bar_kJ_mol": {"100 °C": -3.9, "200 °C": -5.4, "300 °C": -6.8, "400 °C": -8.3}, "paths": [{"whole_spin": "singlet", "tries": 192, "path": "The lowest found. A lower one may exist.", "stages": [{"saddle_between": "the reactants' complex and the products' complex, by descents in DFT", "imaginary_mode_cm-1": "93i", "enthalpy_over_the_free_reactants_at_298_K_kJ_mol": {"ωB97M-V": 104.5, "PW6B95-D3(BJ)": 85.2, "PBE0-D3(BJ)": 86.5, "r²SCAN-D4": 101.1, "range": "19.3 kJ/mol, 20% of their mean size", "signs": "agree"}, "of_which_zero_point_kJ_mol": 2.3, "entropy_at_298_K_J_mol_K": -172.8, "parting": ["Ti–Br 2.60 Å, order 0.63", "Si–I 2.71 Å, order 0.64"], "forming": ["Ti–I 2.68 Å, order 0.85", "Si–Br 2.44 Å, order 0.72"], "charge_on_the_first_reactants_atoms_e": -0.04, "structure_Å": "Ti 0.00 0.00 0.00; Br 0.73 -0.18 2.21; Br -1.19 1.08 -2.05; Br -1.86 -1.39 0.11; Br 1.68 -0.99 -1.21; I 0.60 2.60 0.23; Si 0.16 3.09 -2.40; H -0.71 3.28 -3.59; H 1.45 2.49 -2.77; I 0.42 5.48 -1.90"}]}], "rates": {"°C": [100, 200, 300, 400], "log10_rate_constant_cm3_per_molecule_and_s": {"ωB97M-V": [-30.2, -26.9, -24.8, -23.3], "PBE0-D3(BJ)": [-27.6, -25.0, -23.2, -21.9], "r²SCAN-D4": [-29.7, -26.6, -24.5, -23.1], "range": [2.6, 1.9, 1.6, 1.4]}, "ωB97M-V_log10_chance_per_collision": [-20.4, -17.2, -15.2, -13.7], "ωB97M-V_limited_at_300_°C_by": "a saddle", "ωB97M-V_tunnelling_factor_at_the_highest_saddle": [1.0, 1.0, 1.0, 1.0]}, "doubts": ["Some of these results are doubtful; see the notes after them."], "notes_on_the_results": {"doubts": ["TiBr3I didn't converge in PW6B95-D3(BJ)."]}, "run_times": ["search over shapes, conformers and spins, with the learned potential OrbMol-v2, 4 runs (5 atoms): 13 to 21 s each on 4 vCPUs (AMD EPYC, Intel Xeon).", "ωB97X-D3(BJ) relaxations and vibrations, and single points in four functionals, in PySCF, 2 runs (5 atoms): 581 to 1,258 s each on 8 vCPUs (AMD EPYC).", "ωB97X-D3(BJ) relaxations and vibrations, and single points in four functionals, in PySCF, 2 runs (5 atoms): 118 to 175 s each on 4 vCPUs (AMD EPYC).", "search for a reaction's path, with the learned potential OrbMol-v2, 2 runs (10 atoms): 212 to 384 s each on 16 vCPUs (AMD EPYC).", "ωB97X-D3(BJ) saddle search and vibrations, and single points in four functionals, in PySCF (10 atoms): 6,462 s on 16 vCPUs (AMD EPYC).", "CCSD(T) in a triple-zeta basis, and MP2 in that and a quadruple-zeta one, in PySCF, 2 runs (5 atoms): 789 to 996 s each on 16 vCPUs (AMD EPYC).", "CCSD(T) in a triple-zeta basis, and MP2 in that and a quadruple-zeta one, in PySCF, 2 runs (5 atoms): 105 to 122 s each on 8 vCPUs (AMD EPYC)."]}